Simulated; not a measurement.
{"formula": "La4PtSi3", "space_group": "Pmm2", "property": "magnetic ground state among collinear orders", "method": {"name": "r²SCAN", "program": "dft", "known_error": "On metals with no moment on V to Ni or in an f shell in our tests, it told rightly whether a magnet has a net moment or is an antiferromagnet in 4 of 7, gave moments to 7 of 18 that have no magnetic order, and made weak magnets' moments several times too large. Its competing phases and elements may have used any of our builds. Put on one zero, their energies agreed within 0.13 meV per atom in nine of ten, but about one magnetic run in fifty ended in another state."}, "notes": ["The moments are spins alone, and a site's is that within a sphere whose radius is about 0.4 of its atom's shortest bond.", "A label such as La2 counts that element's sites, in the structure's order.", "The values with spin–orbit coupling rest on a further run, with no atom moved and the spins started along c. All the others leave it out.", "r²SCAN can give a metal moments that are too large, or that the real one lacks, and can choose the wrong order."], "caution": "Some of these results are doubtful; see the notes after them.", "structure": {"cell": {"a": 4.106, "b": 4.43, "c": 11.463}, "sites": [["La", "1a", 0, 0, 0], ["La", "1b", 0, 0.5, 0.5004], ["La", "1c", 0.5, 0, 0.2874], ["La", "1d", 0.5, 0.5, 0.7752], ["Pt", "1a", 0, 0, 0.7196], ["Si", "1b", 0, 0.5, 0.2082], ["Si", "1c", 0.5, 0, 0.5769], ["Si", "1d", 0.5, 0.5, 0.0812]], "relaxed_in": "r²SCAN", "starting_structure": "a guess, made by putting other elements into a known structure and scaling its cell"}, "values": {"magnetic_order": "ferromagnetic", "kind_of_order_is_decided_in_this_method": false, "net_moment_μB_per_formula_unit": 1.11, "magnetisation_T": 0.062, "site_moments_μB": {"La2": 0.16, "La3": 0.17}, "spin_polarisation_at_fermi_level_percent": -15, "with_spin_orbit": {"sizes_of_spin_moments_μB": {"La": {"from": 0.02, "to": 0.17}}, "net_spin_moment_μB_per_formula_unit": 1.12}, "without_it_on_the_same_k_points": {"sizes_of_spin_moments_μB": {"La": {"from": 0.02, "to": 0.17}}, "net_spin_moment_μB_per_formula_unit": 1.15}, "list_of_orders": [{"order": "spins opposed in all of the La2–La3 pairs at 9.51 Å", "energy_meV_per_magnetic_atom": 0.0}, {"order": "parallel spins", "energy_meV_per_magnetic_atom": 0}, {"order": "parallel spins (0.2 μB on only half of the La)", "energy_meV_per_magnetic_atom": 4.9}, {"order": "no moments", "energy_meV_per_magnetic_atom": 32}]}, "ground_state": {"method": "r²SCAN", "program": "dft", "energy_above_hull_meV_per_atom": 47}, "notes_on_the_results": {"notes": ["By their coarse meshes of k-points, the list's energies can be several meV off.", "The polarisation is averaged over about 0.1 eV, and is negative since it favours the minority spin.", "The magnetic order is undecided, since the lowest states are too close to rank with confidence. One of them has opposed spins and no net moment, and the values are for another.", "This is the lowest state found from nine collinear starts. The list's distances and energies, per magnetic atom, are from rougher runs with fewer k-points, on the structure relaxed from parallel spins. With the full k-points, and relaxed only where that promised a gain, the best other state lies 0.8 meV per magnetic atom higher. The atoms that count as magnetic here are half of the La."]}}